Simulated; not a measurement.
{"series": "Adsorption of compounds of B on bare anatase TiO₂(101)", "what_changes": "the ligands", "about": "These values are gathered from the members' own records, and the series may have further members that aren't given here. A pair of members is compared in the methods that have both. The methods disagree on it if two put it in opposite orders, each by more than any stated margin, and it's otherwise too close to tell if one is within that margin. Signs are counted likewise. A percentage is null where the mean size is within the margin. Agreement between methods doesn't show that they're right.", "quantities": [{"quantity": "adsorption energy, in eV", "methods_and_checks": ["Plane-wave PAW DFT, with one adsorbate in a periodic slab's cell. A learned potential proposed the poses, r²SCAN+rVV10 relaxed the best, and the other functionals took its lowest structure, which they relaxed again on metals and left as it was elsewhere, so another form may be lower in them. Each value is for the lowest structure found in which the adsorbate stays whole, counted from the clean slab and the free adsorbate, and is negative for binding. A member that reacted in every start, or in effect in its lowest structure, is missing. Reactions weren't searched for and no barrier was calculated, so a member with no remark on a lower product may be only metastable too. Members can also differ in their cell, as each one's coverage shows, and unlike surfaces in their slab's thickness and in how fully they're ended."], "members": [{"member": "BH3", "note": "0.9 per nm²; H bonded to the surface's Ti at 1.89 Å; counted from the monomer, though its vapour can be largely dimers; its class is unchecked against measurements", "r²SCAN+rVV10": -1.58, "rev-vdW-DF2": -1.46, "RPBE-D3": -1.34, "HSE06-D3": -1.66, "ωB97M-V": -1.42}, {"member": "BF3", "note": "0.9 per nm²; F bonded to the surface's Ti at 2.03 Å; its class is unchecked against measurements", "r²SCAN+rVV10": -1.16, "rev-vdW-DF2": -0.91, "RPBE-D3": -0.66, "HSE06-D3": -1.12, "ωB97M-V": -1.11}, {"member": "BMe3", "note": "0.9 per nm²; H partly bonded to the surface's Ti at 2.59 Å; its class is unchecked against measurements", "r²SCAN+rVV10": -0.64, "rev-vdW-DF2": -0.48, "RPBE-D3": -0.62, "HSE06-D3": -0.68, "ωB97M-V": -0.67}], "agreement": {"margin": 0.05, "all methods": {"on_each_member's_sign": {"agree": 3, "disagree": 0}, "on_each_pair's_order": {"agree": 2, "disagree": 0, "too_close_to_tell": 1}}, "rev-vdW-DF2 against r²SCAN+rVV10": {"on_each_member's_sign": {"agree": 3, "disagree": 0}, "on_each_pair's_order": {"agree": 3, "disagree": 0}, "mean_difference": 0.177, "mean_absolute_difference_as_percent_of_the_mean_size": 15.7, "mean_absolute_difference_in_changes_between_members_as_percent_of_their_mean_size": 13.8}, "RPBE-D3 against r²SCAN+rVV10": {"on_each_member's_sign": {"agree": 3, "disagree": 0}, "on_each_pair's_order": {"agree": 2, "disagree": 0, "too_close_to_tell": 1}, "mean_difference": 0.253, "mean_absolute_difference_as_percent_of_the_mean_size": 22.5, "mean_absolute_difference_in_changes_between_members_as_percent_of_their_mean_size": 51.1}, "HSE06-D3 against r²SCAN+rVV10": {"on_each_member's_sign": {"agree": 3, "disagree": 0}, "on_each_pair's_order": {"agree": 3, "disagree": 0}, "mean_difference": -0.0267, "mean_absolute_difference_as_percent_of_the_mean_size": 4.7, "mean_absolute_difference_in_changes_between_members_as_percent_of_their_mean_size": 12.8}, "ωB97M-V against r²SCAN+rVV10": {"on_each_member's_sign": {"agree": 3, "disagree": 0}, "on_each_pair's_order": {"agree": 3, "disagree": 0}, "mean_difference": 0.06, "mean_absolute_difference_as_percent_of_the_mean_size": 7.1, "mean_absolute_difference_in_changes_between_members_as_percent_of_their_mean_size": 20.2}}}]}